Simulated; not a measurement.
{"formula": "Ac2ReO5", "space_group": "I4/m", "property": "Bader charges", "method": {"name": "r²SCAN, with Bader's analysis of the density", "program": "our DFT code", "known_error": "In our tests on over 100 crystals, our DFT code's and VASP's mean charges of an element differed by 0.01 e in the median, and by about 0.3 e at most, in perchlorates, where our DFT code's match a calculation with all the electrons."}, "notes": ["Sites are numbered by element in the order of the structure's list, and are given only where an element's atoms differ by 0.05 e or more.", "A Bader charge is not an oxidation state: in a salt it's usually smaller, and in an alloy it also counts how the atoms share the space.", "Our own script averages the atoms' charges, and gives any maximum of the density on a bond between two like atoms of a non-metal or metalloid to those atoms.", "The values leave out spin–orbit coupling.", "The remaining notes are on the crystal's structure and ground state.", "The gap in r²SCAN is typically 20 to 30% too narrow, by our tests.", "With spin–orbit coupling a gap in r²SCAN is usually too narrow, so it needn't be nearer the real one than the gap without."], "structure": {"cell": {"a": 9.166, "c": 6.22}, "sites": [["Ac", "8h", 0.1087, 0.3166, 0], ["Re", "4e", 0, 0, 0.3183], ["O", "4d", 0, 0.5, 0.25], ["O", "16i", 0.0917, 0.8176, 0.2447]], "relaxed_in": "r²SCAN", "starting_structure": "a guess, made by putting other elements into another crystal's structure, and relaxing or resizing it with learned potentials"}, "values": {"mean_charges_e": {"Ac": 2.32, "Re": 1.93, "O": -1.31}, "charges_of_unlike_sites_e": {"O1": -1.45, "O2": -1.28}, "mean_basin_volumes_Å3": {"Ac": 21.6, "Re": 13.7, "O": 14.8}}, "ground_state": {"method": "r²SCAN", "program": "our DFT code", "energy_above_hull_meV_per_atom": 0, "magnetic_order": "none"}, "run_times": {"this_property": ["Our DFT code, r²SCAN single point with Bader charges (16 atoms, 160 k-points): 44 s on 4 vCPUs (Intel Xeon)."]}}